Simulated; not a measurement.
{"formula": "SrPmAl3O7", "space_group": "Cmm2", "property": "effective masses", "method": {"name": "r²SCAN without spin–orbit coupling or phonons, as the bare bands' conductivity masses, averaged over each edge's carriers at 300 K", "program": "Our DFT code and BoltzTraP2 26.3.1"}, "notes": ["A carrier's mass is the harmonic mean over directions.", "The distance to the next band is the least at one k-point, among the states within 0.1 eV of the edge.", "Real 4f levels, which are left out, can lie within the gap, and then take the place of a band edge.", "Values are capped at 50 mₑ. A heavier mass is only rough, and the interpolation's noise can make it far too light.", "Coordinates of k are in the reciprocal axes of the conventional cell.", "The remaining notes are on the crystal's structure and ground state.", "Pm is calculated as trivalent, with its 4f electrons held in the core, so their moment and levels are left out. Its PAW file is pslibrary's, regenerated with an added f projector that was set by agreement with VASP.", "The gap in r²SCAN is usually too narrow, but the 4f levels that are left out, above all Pr's and Tb's, can really lie inside a wide gap, and make the real one narrower still."], "caution": "Some of these results are doubtful; see the notes after them.", "values": {"electron_mass_mₑ": 0.49, "electron_masses_by_direction_mₑ": {"along b": 0.48, "along a": 0.48, "along c": 0.52}, "electron_density_of_states_mass_mₑ": 0.48, "effective_density_of_conduction_states_at_300_K_per_cm3": 8.4e+18, "conduction_bottom_at": "Γ", "distance_to_the_next_conduction_band_eV": 0.78, "hole_mass_mₑ": 5.6, "hole_masses_by_direction_mₑ": {"along c": 2.7, "along b": 7.0, "along a": "over 50"}, "hole_density_of_states_mass_mₑ": 7.0, "effective_density_of_valence_states_at_300_K_per_cm3": 4.6e+20, "valence_top_at": "zone-boundary point k = (0, 1, 0.5)", "distance_to_the_next_valence_band_eV": 0.05}, "structure": {"cell": {"a": 11.063, "b": 11.105, "c": 5.171}, "sites": [["Sr", "4e", 0, 0.1608, 0], ["Pm", "4d", 0.3386, 0, 0.0217], ["Al", "4c", 0.25, 0.25, 0.506], ["Al", "4d", 0.1461, 0, 0.4703], ["Al", "4e", 0, 0.3586, 0.549], ["O", "2a", 0, 0, 0.3504], ["O", "2b", 0, 0.5, 0.702], ["O", "4d", 0.1544, 0, 0.8033], ["O", "4e", 0, 0.3702, 0.2136], ["O", "8f", 0.1262, 0.2919, 0.6972], ["O", "8f", 0.2167, 0.1231, 0.3115]], "relaxed_in": "r²SCAN", "starting_structure": "a guess, made by putting other elements into another crystal's structure, and relaxing or resizing it with learned potentials"}, "ground_state": {"method": "r²SCAN", "program": "our DFT code", "energy_above_hull_meV_per_atom": 7, "magnetic_order_without_4f_moments": "none"}, "notes_on_the_results": {"notes": ["Holes, whose edge lies at the zone-boundary point k = (0, 1, 0.5): 2.68 mₑ along c, 7.00 along b and 63 along a, with a harmonic mean of 5.65. Their density-of-states mass, with all bands and valleys, is 6.97 mₑ. At the edge's own wavevector, the next band lies 0.15 eV lower. Among the states within 0.1 eV of the edge, that vertical distance falls to about 0.05 eV."], "on_the_method": {"known_error": "We have no test on bands as narrow as its holes', whose masses depend strongly on the functional, and whose real carriers often hop as small polarons."}}, "run_times": {"this_property": ["Our DFT code, r²SCAN single point with band energies, 5 runs (24 atoms, 24 k-points): from 19 s (bands at 39 k-points) to 45 s (bands at 320 k-points) on 16 vCPUs (Intel Xeon), summing to 2.9 min.", "Our DFT code, r²SCAN single point with band energies, 2 runs (24 atoms, 24 k-points): 22 s (bands at 1 k-point) and 50 s (bands at 21 k-points) on 4 vCPUs (Intel Xeon).", "BoltzTraP2, band interpolation and Boltzmann transport (24 atoms, 7 bands, 275 irreducible k-points): 9 s on 4 vCPUs (Intel Xeon).", "Together these used 51 vCPU-minutes."]}}